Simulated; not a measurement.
{"material": "I-42d ZnSnSb₂(110) on F-43m YPtSb(110)", "family": "junctions of semiconductors and insulators", "design": {"substrate": "YPtSb", "film": "ZnSnSb2", "fit": 1}, "method": "One abrupt interface between two stoichiometric slabs in vacuum, at 0 K, with the film strained to the substrate. Indices are on the axes of each space group's standard setting. Each crystal was relaxed beforehand in r²SCAN+rVV10 in VASP. The learned potential PET-MAD ranked its faces and endings, and with D3 chose the arrangement, and but for magnetic metals and some other magnets set the film's thinning and inner displacements and each slab's far face, which DFT holds as they are. r²SCAN+rVV10 in our DFT code (PAW, 480 eV, dipole correction) relaxed up to 6 Å on each side of the interface, and the same atoms of each slab alone, for up to three pairs of endings. The values are those of the pair with the highest work of separation less the cost of its two cuts, which is the potential's less what the bare slabs gain in DFT. Band edges are those of the unstrained bulk crystals in HSE06, plus any spin–orbit shift from r²SCAN in VASP, lined up by the atoms' potentials in each slab's middle, and followed to the interface along any field there.", "check_against_measurements": {"summary": "The valence offsets were compared with published measurements on 103 pairs, whatever face was measured, and the conduction offsets on 40, many of them derived from measured gaps. They were 0.91 and 0.93 eV off (root mean square). Half of the valence offsets were within 0.38 eV, but 19 missed by over 1 eV, and the worst by 3.9 eV. Sorted afterwards, those with a face that is said to be made neutral by a partly filled plane, or with a warning of a field, did no better than predicting no change, and those with a gap of over 6 eV were about 1.2 eV off. The work and the dipole are unchecked. About a fifth of the library was added after this comparison: most of its magnets, ordered alloys and semimetals, every crystal of over 24 atoms, and those with Pr, Nd or a noble gas.", "properties": {"valence offset": {"bar": "missed, with a mean error in a change of 0.92 eV, against a bar of 0.35 and 1.76 for predicting no change", "least_change_taken_as_resolved": "0.95 eV"}, "conduction offset": {"bar": "missed, with a mean error in a change of 0.70 eV, against a bar of 0.35 and 1.42 for predicting no change", "least_change_taken_as_resolved": "0.95 eV"}}}, "known_limit": "Our DFT code often warns that a k-mesh, which is shifted off Γ, lacks the crystal's symmetry. For 107 bulk crystals with that warning, the HSE06 gaps were within 0.1 eV of VASP's. Its effect on the slabs is untested.", "warnings": ["Nothing tests how far the two crystals would react in time, or whether this interface could be grown. Other faces, endings or oxygen contents can give very different values."], "caution": "Some of these results are doubtful; see the notes after them.", "substrate": {"formula": "YPtSb", "space_group": "F-43m", "lattice_lengths_A": [6.566, 6.566, 6.566], "face": "(110)", "cells_in_the_ending": 1, "outer_planes_before_relaxing": "YPtSb, YPtSb at 2.3 Å", "on_the_relaxed_bare_face": "each element's outermost atom lies at a depth of 0.0 Å for Sb, 0.1 Å for Y and 0.3 Å for Pt", "hse06_gap_eV": 0.64, "r2scan_rvv10_gap_without_spin_orbit_coupling_eV": 0.53, "spin_orbit_coupling_included": true, "bare_ionisation_energy_eV": 3.63, "bare_electron_affinity_eV": 2.99}, "film": {"formula": "ZnSnSb2", "space_group": "I-42d", "lattice_lengths_A": [6.287, 6.287, 12.616], "face": "(110)", "cells_in_the_ending": 1, "outer_planes_before_relaxing": "ZnSnSb₂, ZnSnSb₂ at 2.3 Å", "on_the_relaxed_bare_face": "each element's outermost atom lies at a depth of 0.0 Å for Sb, 0.8 Å for Zn and 0.8 Å for Sn", "note": "The lattice lengths are the unstrained crystal's, and the bare levels the strained film's.", "hse06_gap_eV": 0.36, "r2scan_rvv10_gap_without_spin_orbit_coupling_eV": 0.23, "spin_orbit_coupling_included": true, "bare_ionisation_energy_eV": 4.7, "bare_electron_affinity_eV": 4.34}, "fit": "1 cell of ZnSnSb₂(110) on 2 of YPtSb(110), with [1-1-1] along [1-1-2], in 61.0 Å² and 100 atoms; the film is strained by +4.4% and +4.1% in the plane and −2.2% along its normal", "values": {"valence_offset_eV": -0.42, "conduction_offset_eV": -0.7, "work_of_separation_J_per_m2": 1.64, "shortest_distance_across_A": 2.73, "interface_dipole_eV": 0.66, "alignment": "a broken gap (type III), with the lower conduction edge in ZnSnSb₂ and the higher valence edge in YPtSb"}, "standard_errors": {"valence_offset_eV": 0.2, "conduction_offset_eV": 0.2, "interface_dipole_eV": 0.2}, "definitions": {"valence_offset_eV": "The film's valence edge less the substrate's.", "conduction_offset_eV": "The film's conduction edge less the substrate's.", "work_of_separation_J_per_m2": "The energy to part the interface into two relaxed slabs, with the film still strained.", "shortest_distance_across_A": "The shortest distance between an atom of the substrate and one of the film.", "interface_dipole_eV": "How far joining raises the film's levels against the substrate's, from where a common vacuum level puts them.", "standard_errors": "Rough allowances for tied endings, a field in a slab, charge in r²SCAN's bands or a semimetal's gap on the k-mesh. They aren't statistical, and leave out the method's own error."}, "search": ["the learned potential PET-MAD, with D3's dispersion, relaxed 32 placings, and has a work of separation of 1.60 J/m² for this one", "YPtSb ends, before relaxing and in one cell of its face, in YPtSb, YPtSb at 2.3 Å", "ZnSnSb₂ ends, before relaxing and in one cell of its face, in ZnSnSb₂, ZnSnSb₂ at 2.3 Å"], "other_endings": [], "bonding": "shortest distance across 2.73 Å (Zn–Sb, the film's atom first); contacts within 1.17 times their covalent radii and 0.7 Å of both atoms' shortest: Zn–Sb 1.6 per nm² at 2.73 Å, Sb–Pt 3.3 per nm² at 2.80 Å, Sn–Sb 1.6 per nm² at 2.90 Å, Zn–Y 1.6 per nm² at 2.94 Å, Sn–Y 1.6 per nm² at 3.09 Å, Sb–Y 6.6 per nm² at 3.16–3.30 Å", "structure": {"cell_A": [[4.643, 6.566, 0.0], [-4.643, 6.566, 0.0], [0.0, 0.0, 56.0]], "symbols": "Y Pt Sb Y Pt Sb Y Pt Sb Y Pt Sb Y Pt Sb Y Pt Sb Y Pt Sb Y Pt Sb Y Pt Sb Y Pt Sb Y Pt Sb Y Pt Sb Y Pt Sb Y Pt Sb Y Pt Sb Y Pt Sb Y Pt Sb Y Pt Sb Y Pt Sb Y Pt Sb Sb Zn Sn Sb Sb Zn Sn Sb Sb Zn Sn Sb Sb Zn Sn Sb Sb Zn Sn Sb Sb Zn Sn Sb Sb Zn Sn Sb Sb Zn Sn Sb Sb Zn Sn Sb Sb Zn Sn Sb", "substrate_atoms": 60, "positions_from_the_learned_potential_A": [[-2.32, 9.84, 6.61], [0.0, 4.96, 6.81], [-2.32, 6.56, 6.51], [0.0, 0.02, 8.94], [-2.32, 8.24, 8.92], [-0.0, 3.27, 8.94], [2.32, 3.28, 11.25], [-0.0, 4.92, 11.25], [-2.32, 6.57, 11.25], [-0.0, 6.57, 13.58], [-2.32, 8.21, 13.58], [0.0, 3.28, 13.58], [-2.32, 9.85, 15.9], [-0.0, 4.92, 15.9], [-2.32, 6.57, 15.9], [0.0, 0.0, 18.22], [-2.32, 8.21, 18.22], [-0.0, 3.28, 18.22], [2.32, 3.28, 20.54], [-0.0, 4.92, 20.54], [2.32, 6.57, 20.54], [0.0, 0.0, 22.86], [-2.32, 8.21, 22.86], [0.0, 3.28, 22.86], [-2.31, 9.84, 25.19], [0.0, 4.92, 25.18], [-2.32, 6.56, 25.16], [-0.02, 13.07, 27.46], [-2.33, 8.16, 27.48], [0.0, 3.17, 27.43], [2.32, 9.84, 6.61], [0.0, 11.52, 6.81], [2.32, 6.56, 6.51], [0.0, 6.59, 8.94], [2.32, 8.24, 8.92], [-0.0, 9.83, 8.94], [-2.32, 3.28, 11.25], [0.0, 11.49, 11.25], [2.32, 6.57, 11.25], [0.0, 0.0, 13.58], [2.32, 8.21, 13.58], [-0.0, 9.85, 13.58], [-2.32, 3.28, 15.9], [-0.0, 11.49, 15.9], [2.32, 6.57, 15.9], [0.0, 6.57, 18.22], [2.32, 8.21, 18.22], [0.0, 9.85, 18.22], [2.32, 9.85, 20.54], [-0.0, 11.49, 20.54], [-2.32, 6.57, 20.54], [0.0, 6.57, 22.86], [2.32, 8.21, 22.86], [-0.0, 9.85, 22.86], [2.31, 9.85, 25.19], [-0.01, 11.48, 25.15], [2.32, 6.57, 25.15], [0.02, 6.58, 27.45], [2.33, 8.2, 27.47], [-0.0, 9.82, 27.51], [-0.09, 3.21, 49.47], [2.2, 8.54, 48.75], [-2.28, 8.53, 48.72], [0.04, 9.87, 49.49], [2.44, 6.37, 47.25], [-0.02, 11.29, 47.24], [-0.01, 4.83, 47.15], [-2.47, 6.34, 47.01], [-0.12, 9.69, 45.09], [-2.33, 8.09, 44.98], [2.31, 8.1, 44.98], [0.11, 3.12, 44.86], [-2.21, 6.4, 42.91], [-0.01, 4.81, 42.8], [-0.01, 11.39, 42.8], [2.2, 6.4, 42.69], [-0.12, 3.12, 40.74], [2.32, 8.09, 40.63], [-2.33, 8.1, 40.63], [0.11, 9.68, 40.52], [2.43, 6.4, 38.57], [-0.01, 11.37, 38.46], [-0.01, 4.82, 38.45], [-2.45, 6.4, 38.34], [-0.12, 9.69, 36.39], [-2.33, 8.09, 36.28], [2.31, 8.1, 36.28], [0.11, 3.12, 36.17], [-2.2, 6.4, 34.24], [0.01, 4.83, 34.15], [0.0, 11.39, 34.12], [2.21, 6.4, 34.0], [-0.12, 3.06, 32.16], [2.31, 8.05, 31.94], [-2.3, 8.11, 31.98], [0.13, 9.67, 31.86], [2.41, 6.59, 29.75], [-0.13, 11.28, 29.82], [0.06, 4.71, 29.91], [-2.4, 6.47, 29.68]], "relaxed_positions_A": [[-2.32, 9.84, 6.61], [0.0, 4.96, 6.81], [-2.32, 6.56, 6.51], [0.0, 0.02, 8.94], [-2.32, 8.24, 8.92], [-0.0, 3.27, 8.94], [2.32, 3.28, 11.25], [0.0, 4.92, 11.25], [-2.32, 6.57, 11.25], [0.0, 6.57, 13.58], [-2.32, 8.21, 13.58], [0.0, 3.28, 13.58], [-2.32, 9.85, 15.9], [0.0, 4.92, 15.9], [-2.32, 6.57, 15.9], [0.0, 0.0, 18.22], [-2.32, 8.21, 18.22], [0.0, 3.28, 18.22], [2.32, 3.28, 20.54], [0.0, 4.92, 20.54], [2.32, 6.57, 20.54], [0.0, 0.0, 22.86], [-2.32, 8.21, 22.86], [0.0, 3.28, 22.86], [-2.31, 9.84, 25.2], [0.0, 4.92, 25.19], [-2.33, 6.57, 25.17], [-0.02, 13.04, 27.49], [-2.34, 8.14, 27.44], [-0.01, 3.17, 27.46], [2.32, 9.84, 6.61], [0.0, 11.52, 6.81], [2.32, 6.56, 6.51], [0.0, 6.59, 8.94], [2.32, 8.24, 8.92], [-0.0, 9.83, 8.94], [-2.32, 3.28, 11.25], [0.0, 11.49, 11.25], [2.32, 6.57, 11.25], [0.0, 0.0, 13.58], [2.32, 8.21, 13.58], [0.0, 9.85, 13.58], [-2.32, 3.28, 15.9], [0.0, 11.49, 15.9], [2.32, 6.57, 15.9], [0.0, 6.57, 18.22], [2.32, 8.21, 18.22], [0.0, 9.85, 18.22], [2.32, 9.85, 20.54], [0.0, 11.49, 20.54], [-2.32, 6.57, 20.54], [0.0, 6.57, 22.86], [2.32, 8.21, 22.86], [0.0, 9.85, 22.86], [2.31, 9.85, 25.19], [-0.01, 11.48, 25.16], [2.33, 6.57, 25.16], [0.01, 6.58, 27.46], [2.34, 8.16, 27.42], [0.0, 9.81, 27.53], [-0.08, 3.21, 49.48], [2.22, 8.54, 48.76], [-2.26, 8.54, 48.73], [0.05, 9.87, 49.5], [2.45, 6.38, 47.26], [-0.01, 11.29, 47.25], [0.01, 4.83, 47.16], [-2.45, 6.34, 47.02], [-0.1, 9.7, 45.1], [-2.31, 8.09, 44.99], [2.33, 8.1, 44.99], [0.13, 3.12, 44.87], [-2.2, 6.4, 42.92], [0.01, 4.81, 42.81], [0.01, 11.39, 42.81], [2.21, 6.41, 42.7], [-0.11, 3.12, 40.75], [2.33, 8.09, 40.64], [-2.31, 8.1, 40.64], [0.13, 9.69, 40.53], [2.45, 6.4, 38.58], [0.01, 11.37, 38.47], [0.01, 4.82, 38.46], [-2.43, 6.41, 38.35], [-0.11, 9.69, 36.4], [-2.31, 8.09, 36.29], [2.33, 8.1, 36.29], [0.13, 3.12, 36.18], [-2.2, 6.39, 34.25], [0.01, 4.83, 34.15], [0.0, 11.38, 34.12], [2.22, 6.4, 34.01], [-0.11, 3.06, 32.15], [2.32, 8.04, 31.94], [-2.29, 8.1, 31.98], [0.13, 9.66, 31.86], [2.39, 6.6, 29.75], [-0.15, 11.27, 29.83], [0.08, 4.71, 29.91], [-2.39, 6.47, 29.68]], "largest_force_eV_per_A": 0.016}, "notes_on_the_results": {"warnings": ["The slab of ZnSnSb₂ carries a field, by which its levels are put 0.12 eV lower at the interface than in its middle. The values are less sure for that.", "r²SCAN all but closes ZnSnSb₂'s gap, so its edges are less sure.", "In r²SCAN's narrower gaps the two crystals' bands overlap, so charge that passes between them may make the offsets too small."]}, "run_times": ["structure search with the learned potential PET-MAD and D3 (100 atoms): 136 s on 16 vCPUs (AMD EPYC).", "r²SCAN+rVV10 potentials and edges of a bulk crystal in our DFT code, 2 runs (3 to 8 atoms): 6 to 10 s each on 16 vCPUs (AMD EPYC).", "HSE06 band edges of a bulk crystal in our DFT code, 2 runs (3 to 8 atoms): 9 to 34 s each on 16 vCPUs (AMD EPYC, Intel Xeon).", "r²SCAN+rVV10 relaxation of a slab in our DFT code, 3 runs (40 to 100 atoms): 38 to 231 s each on 16 vCPUs (Intel Xeon).", "r²SCAN+rVV10 single point of a slab in our DFT code, 3 runs (40 to 100 atoms): 51 to 245 s each on 16 vCPUs (Intel Xeon)."]}